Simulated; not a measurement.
{"material": "Fd-3m Ge(100) on Imma MgB₇(010)", "family": "junctions of semiconductors and insulators", "design": {"substrate": "MgB7", "film": "Ge", "fit": 1}, "method": "One abrupt interface between two stoichiometric slabs in vacuum, at 0 K, with the film strained to the substrate. Indices are on the axes of each space group's standard setting. Each crystal was relaxed beforehand in r²SCAN+rVV10 in VASP. The learned potential PET-MAD ranked its faces and endings, and with D3 chose the arrangement, and but for magnetic metals and some other magnets set the film's thinning and inner displacements and each slab's far face, which DFT holds as they are. r²SCAN+rVV10 in our DFT code (PAW, 480 eV, dipole correction) relaxed up to 6 Å on each side of the interface, and the same atoms of each slab alone, for up to three pairs of endings. The values are those of the pair with the highest work of separation less the cost of its two cuts, which is the potential's less what the bare slabs gain in DFT. Band edges are those of the unstrained bulk crystals in HSE06, plus any spin–orbit shift from r²SCAN in VASP, lined up by the atoms' potentials in each slab's middle, and followed to the interface along any field there.", "check_against_measurements": {"summary": "The valence offsets were compared with published measurements on 103 pairs, whatever face was measured, and the conduction offsets on 40, many of them derived from measured gaps. They were 0.91 and 0.93 eV off (root mean square). Half of the valence offsets were within 0.38 eV, but 19 missed by over 1 eV, and the worst by 3.9 eV. Sorted afterwards, those with a face that is said to be made neutral by a partly filled plane, or with a warning of a field, did no better than predicting no change, and those with a gap of over 6 eV were about 1.2 eV off. The work and the dipole are unchecked. About a fifth of the library was added after this comparison: most of its magnets, ordered alloys and semimetals, every crystal of over 24 atoms, and those with Pr, Nd or a noble gas.", "properties": {"valence offset": {"bar": "missed, with a mean error in a change of 0.92 eV, against a bar of 0.35 and 1.76 for predicting no change", "least_change_taken_as_resolved": "0.95 eV"}, "conduction offset": {"bar": "missed, with a mean error in a change of 0.70 eV, against a bar of 0.35 and 1.42 for predicting no change", "least_change_taken_as_resolved": "0.95 eV"}}}, "known_limit": "Our DFT code often warns that a k-mesh, which is shifted off Γ, lacks the crystal's symmetry. For 107 bulk crystals with that warning, the HSE06 gaps were within 0.1 eV of VASP's. Its effect on the slabs is untested.", "warnings": ["Only those faces of MgB₇ that have small cells were tried, so it may have one of lower energy.", "Nothing tests how far the two crystals would react in time, or whether this interface could be grown. Other faces, endings or oxygen contents can give very different values."], "caution": "Some of these results are doubtful; see the notes after them.", "substrate": {"formula": "MgB7", "space_group": "Imma", "lattice_lengths_A": [5.954, 10.416, 8.092], "face": "(010)", "cells_in_the_ending": 1, "outer_planes_before_relaxing": "Mg₂, B₄ at 1.0 Å, B₁₀ at 1.8 Å (the cut goes through a plane of Mg₄, and leaves it partly filled, with Mg₂)", "on_the_relaxed_bare_face": "each element's outermost atom lies at a depth of 0.0 Å for Mg and 1.5 Å for B", "hse06_gap_eV": 2.15, "r2scan_rvv10_gap_without_spin_orbit_coupling_eV": 1.67, "spin_orbit_coupling_included": false, "bare_ionisation_energy_eV": 4.61, "bare_electron_affinity_eV": 2.46}, "film": {"formula": "Ge", "space_group": "Fd-3m", "lattice_lengths_A": [5.658, 5.658, 5.658], "face": "(100)", "cells_in_the_ending": 1, "outer_planes_before_relaxing": "Ge, Ge at 1.4 Å, Ge at 2.8 Å", "note": "The lattice lengths are the unstrained crystal's, and the bare levels the strained film's.", "hse06_gap_eV": 0.67, "r2scan_rvv10_gap_without_spin_orbit_coupling_eV": 0.44, "spin_orbit_coupling_included": true, "bare_ionisation_energy_eV": 4.58, "bare_electron_affinity_eV": 3.91}, "fit": "6 cells of Ge(100) on 2 of MgB₇(010), with [011] along [001], in 96.4 Å² and 364 atoms; the film is strained by +1.1% and −0.8% in the plane and −0.1% along its normal", "values": {"valence_offset_eV": 0.98, "conduction_offset_eV": -0.5, "work_of_separation_J_per_m2": 2.15, "shortest_distance_across_A": 2.09, "interface_dipole_eV": 0.95, "alignment": "straddling (type I), with the lower conduction edge in Ge and the higher valence edge in Ge"}, "standard_errors": {}, "definitions": {"valence_offset_eV": "The film's valence edge less the substrate's.", "conduction_offset_eV": "The film's conduction edge less the substrate's.", "work_of_separation_J_per_m2": "The energy to part the interface into two relaxed slabs, with the film still strained.", "shortest_distance_across_A": "The shortest distance between an atom of the substrate and one of the film.", "interface_dipole_eV": "How far joining raises the film's levels against the substrate's, from where a common vacuum level puts them."}, "search": ["the learned potential PET-MAD, with D3's dispersion, relaxed 32 placings, and has a work of separation of 2.21 J/m² for this one", "MgB₇ ends, before relaxing and in one cell of its face, in Mg₂, B₄ at 1.0 Å, B₁₀ at 1.8 Å (the cut goes through a plane of Mg₄, and leaves it partly filled, with Mg₂)", "Ge ends, before relaxing and in one cell of its face, in Ge, Ge at 1.4 Å, Ge at 2.8 Å", "the far face of Ge, away from the interface, is capped with hydrogen, which the count of atoms includes"], "other_endings": [], "bonding": "shortest distance across 2.09 Å (Ge–B, the film's atom first); contacts within 1.17 times their covalent radii and 0.7 Å of both atoms' shortest: Ge–B 6.2 per nm² at 2.09–2.37 Å, Ge–Mg 8.3 per nm² at 2.52–3.01 Å", "structure": {"cell_A": [[0.0, 8.092, 0.0], [-11.909, 0.0, 0.0], [0.0, 0.0, 57.6]], "symbols": "Mg Mg B B B B B B B B B B B B B B B B B B B B B B B B B B B B Mg Mg Mg Mg B B B B B B B B B B B B B B B B B B B B B B B B B B B B Mg Mg Mg Mg B B B B B B B B B B B B B B B B B B B B B B B B B B B B Mg Mg Mg Mg B B B B B B B B B B B B B B B B B B B B B B B B B B B B Mg Mg Mg Mg B B B B B B B B B B B B B B B B B B B B B B B B B B B B Mg Mg Mg Mg B B B B B B B B B B B B B B B B B B B B B B B B B B B B Mg Mg Mg Mg B B B B B B B B B B B B B B B B B B B B B B B B B B B B Mg Mg Mg Mg B B B B B B B B B B B B B B B B B B B B B B B B B B B B Mg Mg Ge Ge Ge Ge Ge Ge Ge Ge Ge Ge Ge Ge Ge Ge Ge Ge H H Ge Ge Ge Ge Ge Ge Ge Ge Ge Ge Ge Ge Ge Ge Ge Ge H H Ge Ge Ge Ge Ge Ge Ge Ge Ge Ge Ge Ge Ge Ge Ge Ge H H Ge Ge Ge Ge Ge Ge Ge Ge Ge Ge Ge Ge Ge Ge Ge Ge H H Ge Ge Ge Ge Ge Ge Ge Ge Ge Ge Ge Ge Ge Ge Ge Ge H H Ge Ge Ge Ge Ge Ge Ge Ge Ge Ge Ge Ge Ge Ge Ge Ge H H", "substrate_atoms": 256, "positions_from_the_learned_potential_A": [[-1.46, 1.99, 6.81], [-5.97, 5.22, 7.29], [-2.96, 4.26, 7.8], [-5.96, 7.85, 7.73], [-3.0, 0.98, 8.19], [-5.93, 3.06, 8.04], [-2.98, 2.67, 8.49], [-5.93, 1.39, 8.49], [-1.5, 3.7, 8.61], [-4.5, 0.35, 8.58], [-4.43, 3.7, 8.58], [-1.46, 0.35, 8.58], [-2.04, 5.39, 8.79], [-5.01, 6.78, 8.8], [-3.9, 5.39, 8.78], [-0.94, 6.77, 8.81], [-3.9, 2.72, 10.08], [-0.93, 1.33, 10.08], [-2.04, 2.72, 10.1], [-5.02, 1.33, 10.07], [-4.44, 4.41, 10.25], [-1.47, 7.73, 10.25], [-1.51, 4.41, 10.26], [-4.48, 7.73, 10.25], [-2.98, 5.47, 10.3], [-5.95, 6.68, 10.31], [-2.98, 7.17, 10.94], [-5.95, 4.97, 10.93], [-2.98, 3.84, 11.15], [-5.95, 0.2, 11.15], [-4.47, 6.07, 12.02], [-1.49, 6.07, 12.02], [-2.98, 1.1, 12.02], [-5.95, 2.95, 12.02], [-5.95, 0.2, 12.89], [-2.98, 3.85, 12.89], [-5.95, 4.98, 13.14], [-2.98, 7.16, 13.14], [-5.95, 6.67, 13.76], [-2.98, 5.47, 13.76], [-4.48, 7.73, 13.8], [-1.51, 4.41, 13.8], [-1.47, 7.73, 13.8], [-4.45, 4.41, 13.8], [-5.03, 1.32, 13.95], [-2.05, 2.72, 13.95], [-0.93, 1.32, 13.95], [-3.9, 2.72, 13.95], [-0.93, 6.77, 15.29], [-3.9, 5.37, 15.29], [-5.03, 6.77, 15.29], [-2.05, 5.37, 15.29], [-1.47, 0.36, 15.43], [-4.45, 3.68, 15.43], [-4.48, 0.36, 15.43], [-1.51, 3.68, 15.43], [-5.95, 1.43, 15.48], [-2.98, 2.62, 15.48], [-5.95, 3.11, 16.1], [-2.98, 0.93, 16.1], [-5.95, 7.89, 16.35], [-2.98, 4.24, 16.35], [-1.49, 2.02, 17.22], [-4.47, 2.02, 17.22], [-5.95, 5.14, 17.22], [-2.98, 7.0, 17.22], [-2.98, 4.24, 18.09], [-5.95, 7.89, 18.09], [-2.98, 0.93, 18.35], [-5.95, 3.11, 18.35], [-2.98, 2.62, 18.97], [-5.95, 1.43, 18.97], [-1.51, 3.68, 19.01], [-4.48, 0.36, 19.01], [-4.45, 3.68, 19.01], [-1.47, 0.36, 19.01], [-2.05, 5.37, 19.16], [-5.03, 6.77, 19.16], [-3.9, 5.37, 19.16], [-0.93, 6.77, 19.16], [-3.9, 2.72, 20.49], [-0.93, 1.32, 20.49], [-2.05, 2.72, 20.49], [-5.03, 1.32, 20.49], [-4.45, 4.41, 20.64], [-1.47, 7.73, 20.64], [-1.51, 4.41, 20.64], [-4.48, 7.73, 20.64], [-2.98, 5.47, 20.69], [-5.95, 6.67, 20.69], [-2.98, 7.16, 21.3], [-5.95, 4.98, 21.3], [-2.98, 3.85, 21.56], [-5.95, 0.2, 21.56], [-4.47, 6.07, 22.43], [-1.49, 6.07, 22.43], [-2.98, 1.1, 22.43], [-5.95, 2.95, 22.43], [-5.94, 0.21, 23.32], [-2.99, 3.83, 23.3], [-5.95, 4.96, 23.54], [-2.98, 7.17, 23.56], [-5.95, 6.66, 24.16], [-2.97, 5.45, 24.17], [-4.49, 7.74, 24.24], [-1.51, 4.38, 24.19], [-1.45, 7.71, 24.23], [-4.45, 4.39, 24.24], [-5.03, 1.33, 24.44], [-2.05, 2.69, 24.37], [-0.93, 1.29, 24.39], [-3.92, 2.71, 24.41], [-0.89, 6.73, 25.68], [-3.9, 5.33, 25.69], [-5.02, 6.75, 25.68], [-1.99, 5.33, 25.66], [-1.42, 0.33, 25.88], [-4.43, 3.67, 25.91], [-4.51, 0.35, 25.91], [-1.5, 3.64, 25.82], [-6.0, 1.41, 26.02], [-2.96, 2.6, 25.93], [-6.02, 3.21, 26.53], [-2.91, 0.97, 26.53], [-6.01, 7.83, 26.73], [-2.89, 4.2, 26.75], [-4.64, 2.04, 27.79], [-2.98, 6.9, 27.15], [-7.41, 1.99, 6.81], [-0.02, 5.22, 7.29], [-8.91, 4.26, 7.8], [-0.01, 7.85, 7.73], [-8.95, 0.98, 8.19], [-11.88, 3.06, 8.04], [-8.94, 2.67, 8.49], [-11.88, 1.39, 8.49], [-7.46, 3.7, 8.61], [-10.45, 0.35, 8.58], [-10.39, 3.7, 8.58], [-7.41, 0.35, 8.58], [-8.0, 5.39, 8.79], [-10.96, 6.78, 8.8], [-9.86, 5.39, 8.78], [-6.89, 6.77, 8.81], [-9.86, 2.72, 10.08], [-6.88, 1.33, 10.08], [-8.0, 2.72, 10.1], [-10.98, 1.33, 10.07], [-10.39, 4.41, 10.25], [-7.43, 7.73, 10.25], [-7.46, 4.41, 10.26], [-10.44, 7.73, 10.25], [-8.93, 5.47, 10.3], [-11.91, 6.68, 10.31], [-8.93, 7.17, 10.94], [-11.91, 4.97, 10.93], [-8.93, 3.84, 11.15], [-11.91, 0.2, 11.15], [-10.42, 6.07, 12.02], [-7.44, 6.07, 12.02], [-8.93, 1.1, 12.02], [-11.91, 2.95, 12.02], [-11.91, 0.2, 12.89], [-8.93, 3.85, 12.89], [-11.91, 4.98, 13.14], [-8.93, 7.16, 13.14], [-11.91, 6.67, 13.76], [-8.93, 5.47, 13.76], [-10.44, 7.73, 13.8], [-7.46, 4.41, 13.8], [-7.43, 7.73, 13.8], [-10.4, 4.41, 13.8], [-10.98, 1.32, 13.95], [-8.0, 2.72, 13.95], [-6.88, 1.32, 13.95], [-9.86, 2.72, 13.95], [-6.88, 6.77, 15.29], [-9.86, 5.37, 15.29], [-10.98, 6.77, 15.29], [-8.0, 5.37, 15.29], [-7.43, 0.36, 15.43], [-10.4, 3.68, 15.43], [-10.44, 0.36, 15.43], [-7.46, 3.68, 15.43], [-11.91, 1.43, 15.48], [-8.93, 2.62, 15.48], [-11.91, 3.11, 16.1], [-8.93, 0.93, 16.1], [-11.91, 7.89, 16.35], [-8.93, 4.24, 16.35], [-7.44, 2.02, 17.22], [-10.42, 2.02, 17.22], [-11.91, 5.14, 17.22], [-8.93, 7.0, 17.22], [-8.93, 4.24, 18.09], [-11.91, 7.89, 18.09], [-8.93, 0.93, 18.35], [-11.91, 3.11, 18.35], [-8.93, 2.62, 18.97], [-11.91, 1.43, 18.97], [-7.46, 3.68, 19.01], [-10.44, 0.36, 19.01], [-10.4, 3.68, 19.01], [-7.43, 0.36, 19.01], [-8.0, 5.37, 19.16], [-10.98, 6.77, 19.16], [-9.86, 5.37, 19.16], [-6.88, 6.77, 19.16], [-9.86, 2.72, 20.49], [-6.88, 1.32, 20.49], [-8.0, 2.72, 20.49], [-10.98, 1.32, 20.49], [-10.4, 4.41, 20.64], [-7.43, 7.73, 20.64], [-7.46, 4.41, 20.64], [-10.44, 7.73, 20.64], [-8.93, 5.47, 20.69], [-11.91, 6.67, 20.69], [-8.93, 7.16, 21.3], [-11.91, 4.98, 21.3], [-8.93, 3.85, 21.56], [-11.91, 0.2, 21.56], [-10.42, 6.07, 22.43], [-7.44, 6.07, 22.43], [-8.93, 1.1, 22.43], [-11.91, 2.95, 22.43], [-0.01, 0.19, 23.28], [-8.92, 3.84, 23.27], [-0.01, 4.96, 23.47], [-8.93, 7.17, 23.48], [-0.0, 6.65, 24.13], [-8.93, 5.46, 24.1], [-10.44, 7.72, 24.14], [-7.47, 4.41, 24.21], [-7.42, 7.74, 24.19], [-10.41, 4.4, 24.13], [-10.98, 1.31, 24.34], [-8.0, 2.73, 24.39], [-6.88, 1.34, 24.41], [-9.87, 2.72, 24.33], [-6.91, 6.75, 25.63], [-9.9, 5.38, 25.55], [-10.95, 6.74, 25.58], [-8.03, 5.36, 25.62], [-7.41, 0.37, 25.84], [-10.43, 3.7, 25.75], [-10.42, 0.34, 25.75], [-7.52, 3.71, 25.88], [-11.89, 1.34, 25.95], [-8.96, 2.69, 25.93], [-0.01, 3.03, 26.21], [-8.93, 1.02, 26.24], [-11.77, 7.81, 26.69], [-9.09, 4.31, 26.68], [-10.41, 2.05, 27.75], [-8.8, 6.97, 27.09], [-6.38, 6.14, 49.85], [-8.37, 6.13, 48.46], [-8.37, 0.06, 47.07], [-6.38, 0.06, 45.63], [-6.39, 6.13, 44.23], [-4.41, 6.13, 42.81], [-4.4, 0.06, 41.41], [-6.39, 0.06, 39.98], [-6.39, 6.13, 38.58], [-8.37, 6.13, 37.15], [-8.37, 0.06, 35.75], [-6.39, 0.06, 34.33], [-6.37, 6.16, 32.93], [-8.36, 6.17, 31.52], [-8.44, 8.02, 29.81], [-6.25, 7.15, 28.67], [-6.39, 7.34, 50.78], [-6.38, 4.94, 50.79], [-2.41, 6.14, 49.85], [-4.4, 6.13, 48.46], [-4.4, 0.06, 47.07], [-2.41, 0.06, 45.63], [-2.42, 6.13, 44.23], [-0.44, 6.13, 42.81], [-0.44, 0.06, 41.41], [-2.42, 0.06, 39.98], [-2.42, 6.13, 38.58], [-4.41, 6.13, 37.15], [-4.4, 0.06, 35.75], [-2.42, 0.06, 34.33], [-2.41, 6.11, 32.99], [-4.33, 6.17, 31.54], [-4.41, 0.05, 30.05], [-2.42, 1.01, 28.72], [-2.42, 7.34, 50.78], [-2.42, 4.94, 50.79], [-10.35, 6.14, 49.85], [-0.43, 6.13, 48.46], [-0.43, 0.06, 47.07], [-10.35, 0.06, 45.63], [-10.36, 6.13, 44.23], [-8.37, 6.13, 42.81], [-8.37, 0.06, 41.41], [-10.36, 0.06, 39.98], [-10.36, 6.13, 38.58], [-0.44, 6.13, 37.15], [-0.44, 0.06, 35.75], [-10.36, 0.06, 34.33], [-10.39, 6.13, 32.9], [-0.51, 6.05, 31.48], [-0.64, 0.09, 30.22], [-10.91, 7.4, 28.65], [-10.36, 7.34, 50.78], [-10.35, 4.94, 50.79], [-6.38, 2.09, 49.85], [-8.37, 2.08, 48.46], [-8.37, 4.11, 47.07], [-6.38, 4.11, 45.63], [-6.39, 2.08, 44.23], [-4.41, 2.08, 42.81], [-4.4, 4.11, 41.41], [-6.39, 4.11, 39.98], [-6.39, 2.08, 38.58], [-8.37, 2.08, 37.15], [-8.37, 4.11, 35.75], [-6.39, 4.11, 34.33], [-6.47, 2.06, 32.93], [-8.35, 2.02, 31.32], [-8.16, 4.18, 30.12], [-6.24, 4.42, 28.56], [-6.39, 3.29, 50.78], [-6.38, 0.9, 50.79], [-2.41, 2.09, 49.85], [-4.4, 2.08, 48.46], [-4.4, 4.11, 47.07], [-2.41, 4.11, 45.63], [-2.42, 2.08, 44.23], [-0.44, 2.08, 42.81], [-0.44, 4.11, 41.41], [-2.42, 4.11, 39.98], [-2.42, 2.08, 38.58], [-4.41, 2.08, 37.15], [-4.4, 4.11, 35.75], [-2.42, 4.11, 34.33], [-2.41, 2.09, 32.9], [-4.49, 2.06, 31.55], [-4.41, 4.12, 30.2], [-2.47, 3.72, 28.78], [-2.42, 3.29, 50.78], [-2.42, 0.9, 50.79], [-10.35, 2.09, 49.85], [-0.43, 2.08, 48.46], [-0.43, 4.11, 47.07], [-10.35, 4.11, 45.63], [-10.36, 2.08, 44.23], [-8.37, 2.08, 42.81], [-8.37, 4.11, 41.41], [-10.36, 4.11, 39.98], [-10.36, 2.08, 38.58], [-0.44, 2.08, 37.15], [-0.44, 4.11, 35.75], [-10.36, 4.11, 34.33], [-10.28, 2.08, 32.9], [-0.35, 2.16, 31.5], [-0.3, 4.09, 29.89], [-10.0, 4.73, 28.65], [-10.36, 3.29, 50.78], [-10.35, 0.9, 50.79]], "relaxed_positions_A": [[-1.46, 1.99, 6.81], [-5.97, 5.22, 7.29], [-2.96, 4.26, 7.8], [-5.96, 7.85, 7.73], [-3.0, 0.98, 8.19], [-5.93, 3.06, 8.04], [-2.98, 2.67, 8.49], [-5.93, 1.39, 8.49], [-1.5, 3.7, 8.61], [-4.5, 0.35, 8.58], [-4.43, 3.7, 8.58], [-1.46, 0.35, 8.58], [-2.04, 5.39, 8.79], [-5.01, 6.78, 8.8], [-3.9, 5.39, 8.78], [-0.94, 6.77, 8.81], [-3.9, 2.72, 10.08], [-0.93, 1.33, 10.08], [-2.04, 2.72, 10.1], [-5.02, 1.33, 10.07], [-4.44, 4.41, 10.25], [-1.47, 7.73, 10.25], [-1.51, 4.41, 10.26], [-4.48, 7.73, 10.25], [-2.98, 5.47, 10.3], [-5.95, 6.68, 10.31], [-2.98, 7.17, 10.94], [-5.95, 4.97, 10.93], [-2.98, 3.84, 11.15], [-5.95, 0.2, 11.15], [-4.47, 6.07, 12.02], [-1.49, 6.07, 12.02], [-2.98, 1.1, 12.02], [-5.95, 2.95, 12.02], [-5.95, 0.2, 12.89], [-2.98, 3.85, 12.89], [-5.95, 4.98, 13.14], [-2.98, 7.16, 13.14], [-5.95, 6.67, 13.76], [-2.98, 5.47, 13.76], [-4.48, 7.73, 13.8], [-1.51, 4.41, 13.8], [-1.47, 7.73, 13.8], [-4.45, 4.41, 13.8], [-5.03, 1.32, 13.95], [-2.05, 2.72, 13.95], [-0.93, 1.32, 13.95], [-3.9, 2.72, 13.95], [-0.93, 6.77, 15.29], [-3.9, 5.37, 15.29], [-5.03, 6.77, 15.29], [-2.05, 5.37, 15.29], [-1.47, 0.36, 15.43], [-4.45, 3.68, 15.43], [-4.48, 0.36, 15.43], [-1.51, 3.68, 15.43], [-5.95, 1.43, 15.48], [-2.98, 2.62, 15.48], [-5.95, 3.11, 16.1], [-2.98, 0.93, 16.1], [-5.95, 7.89, 16.35], [-2.98, 4.24, 16.35], [-1.49, 2.02, 17.22], [-4.47, 2.02, 17.22], [-5.95, 5.14, 17.22], [-2.98, 7.0, 17.22], [-2.98, 4.24, 18.09], [-5.95, 7.89, 18.09], [-2.98, 0.93, 18.35], [-5.95, 3.11, 18.35], [-2.98, 2.62, 18.97], [-5.95, 1.43, 18.97], [-1.51, 3.68, 19.01], [-4.48, 0.36, 19.01], [-4.45, 3.68, 19.01], [-1.47, 0.36, 19.01], [-2.05, 5.37, 19.16], [-5.03, 6.77, 19.16], [-3.9, 5.37, 19.16], [-0.93, 6.77, 19.16], [-3.9, 2.72, 20.49], [-0.93, 1.32, 20.49], [-2.05, 2.72, 20.49], [-5.03, 1.32, 20.49], [-4.45, 4.41, 20.64], [-1.47, 7.73, 20.64], [-1.51, 4.41, 20.64], [-4.48, 7.73, 20.64], [-2.98, 5.47, 20.69], [-5.95, 6.67, 20.69], [-2.98, 7.16, 21.3], [-5.95, 4.98, 21.3], [-2.98, 3.85, 21.56], [-5.95, 0.2, 21.56], [-4.47, 6.07, 22.43], [-1.49, 6.07, 22.43], [-2.98, 1.1, 22.43], [-5.95, 2.95, 22.43], [-5.95, 0.22, 23.35], [-2.99, 3.81, 23.32], [-5.95, 4.98, 23.58], [-2.98, 7.15, 23.61], [-5.95, 6.67, 24.19], [-2.98, 5.44, 24.19], [-4.49, 7.73, 24.28], [-1.51, 4.37, 24.2], [-1.46, 7.7, 24.25], [-4.45, 4.38, 24.26], [-5.04, 1.32, 24.48], [-2.06, 2.68, 24.39], [-0.93, 1.29, 24.42], [-3.92, 2.7, 24.44], [-0.88, 6.72, 25.71], [-3.9, 5.32, 25.71], [-5.03, 6.74, 25.72], [-1.98, 5.31, 25.67], [-1.42, 0.32, 25.91], [-4.44, 3.66, 25.93], [-4.51, 0.35, 25.96], [-1.5, 3.63, 25.82], [-6.0, 1.41, 26.08], [-2.96, 2.58, 25.95], [-6.0, 3.19, 26.59], [-2.91, 0.97, 26.6], [-6.01, 7.81, 26.77], [-2.88, 4.18, 26.76], [-4.65, 2.0, 27.87], [-2.94, 6.89, 27.13], [-7.41, 1.99, 6.81], [-0.02, 5.22, 7.29], [-8.91, 4.26, 7.8], [-0.01, 7.85, 7.73], [-8.95, 0.98, 8.19], [-11.88, 3.06, 8.04], [-8.94, 2.67, 8.49], [-11.88, 1.39, 8.49], [-7.46, 3.7, 8.61], [-10.45, 0.35, 8.58], [-10.39, 3.7, 8.58], [-7.41, 0.35, 8.58], [-8.0, 5.39, 8.79], [-10.96, 6.78, 8.8], [-9.86, 5.39, 8.78], [-6.89, 6.77, 8.81], [-9.86, 2.72, 10.08], [-6.88, 1.33, 10.08], [-8.0, 2.72, 10.1], [-10.98, 1.33, 10.07], [-10.39, 4.41, 10.25], [-7.43, 7.73, 10.25], [-7.46, 4.41, 10.26], [-10.44, 7.73, 10.25], [-8.93, 5.47, 10.3], [-11.91, 6.68, 10.31], [-8.93, 7.17, 10.94], [-11.91, 4.97, 10.93], [-8.93, 3.84, 11.15], [-11.91, 0.2, 11.15], [-10.42, 6.07, 12.02], [-7.44, 6.07, 12.02], [-8.93, 1.1, 12.02], [-11.91, 2.95, 12.02], [-11.91, 0.2, 12.89], [-8.93, 3.85, 12.89], [-11.91, 4.98, 13.14], [-8.93, 7.16, 13.14], [-11.91, 6.67, 13.76], [-8.93, 5.47, 13.76], [-10.44, 7.73, 13.8], [-7.46, 4.41, 13.8], [-7.43, 7.73, 13.8], [-10.4, 4.41, 13.8], [-10.98, 1.32, 13.95], [-8.0, 2.72, 13.95], [-6.88, 1.32, 13.95], [-9.86, 2.72, 13.95], [-6.88, 6.77, 15.29], [-9.86, 5.37, 15.29], [-10.98, 6.77, 15.29], [-8.0, 5.37, 15.29], [-7.43, 0.36, 15.43], [-10.4, 3.68, 15.43], [-10.44, 0.36, 15.43], [-7.46, 3.68, 15.43], [-11.91, 1.43, 15.48], [-8.93, 2.62, 15.48], [-11.91, 3.11, 16.1], [-8.93, 0.93, 16.1], [-11.91, 7.89, 16.35], [-8.93, 4.24, 16.35], [-7.44, 2.02, 17.22], [-10.42, 2.02, 17.22], [-11.91, 5.14, 17.22], [-8.93, 7.0, 17.22], [-8.93, 4.24, 18.09], [-11.91, 7.89, 18.09], [-8.93, 0.93, 18.35], [-11.91, 3.11, 18.35], [-8.93, 2.62, 18.97], [-11.91, 1.43, 18.97], [-7.46, 3.68, 19.01], [-10.44, 0.36, 19.01], [-10.4, 3.68, 19.01], [-7.43, 0.36, 19.01], [-8.0, 5.37, 19.16], [-10.98, 6.77, 19.16], [-9.86, 5.37, 19.16], [-6.88, 6.77, 19.16], [-9.86, 2.72, 20.49], [-6.88, 1.32, 20.49], [-8.0, 2.72, 20.49], [-10.98, 1.32, 20.49], [-10.4, 4.41, 20.64], [-7.43, 7.73, 20.64], [-7.46, 4.41, 20.64], [-10.44, 7.73, 20.64], [-8.93, 5.47, 20.69], [-11.91, 6.67, 20.69], [-8.93, 7.16, 21.3], [-11.91, 4.98, 21.3], [-8.93, 3.85, 21.56], [-11.91, 0.2, 21.56], [-10.42, 6.07, 22.43], [-7.44, 6.07, 22.43], [-8.93, 1.1, 22.43], [-11.91, 2.95, 22.43], [-0.01, 0.2, 23.3], [-8.92, 3.81, 23.29], [-0.01, 4.96, 23.51], [-8.92, 7.16, 23.53], [-0.01, 6.65, 24.15], [-8.93, 5.45, 24.12], [-10.45, 7.72, 24.17], [-7.46, 4.4, 24.23], [-7.43, 7.74, 24.24], [-10.4, 4.4, 24.15], [-10.99, 1.31, 24.37], [-7.99, 2.72, 24.41], [-6.87, 1.33, 24.46], [-9.86, 2.71, 24.35], [-6.91, 6.74, 25.67], [-9.89, 5.36, 25.58], [-10.95, 6.73, 25.62], [-8.03, 5.35, 25.65], [-7.42, 0.36, 25.92], [-10.41, 3.69, 25.77], [-10.43, 0.34, 25.77], [-7.48, 3.69, 25.9], [-11.89, 1.32, 26.0], [-8.93, 2.65, 25.91], [0.0, 3.0, 26.2], [-8.97, 1.01, 26.34], [-11.76, 7.81, 26.73], [-9.05, 4.27, 26.7], [-10.25, 2.45, 27.82], [-8.92, 6.93, 27.12], [-6.28, 6.19, 49.93], [-8.27, 6.18, 48.54], [-8.27, 0.11, 47.15], [-6.28, 0.11, 45.72], [-6.29, 6.18, 44.32], [-4.3, 6.18, 42.89], [-4.3, 0.11, 41.49], [-6.29, 0.11, 40.06], [-6.29, 6.18, 38.66], [-8.27, 6.18, 37.24], [-8.27, 0.11, 35.84], [-6.29, 0.11, 34.41], [-6.26, 6.2, 33.03], [-8.24, 6.04, 31.65], [-8.4, 7.87, 30.03], [-6.24, 7.19, 28.75], [-6.29, 7.39, 50.86], [-6.28, 5.0, 50.87], [-2.31, 6.19, 49.93], [-4.3, 6.18, 48.54], [-4.3, 0.11, 47.15], [-2.31, 0.11, 45.72], [-2.32, 6.18, 44.32], [-0.33, 6.18, 42.89], [-0.33, 0.11, 41.49], [-2.32, 0.11, 40.06], [-2.32, 6.18, 38.66], [-4.3, 6.18, 37.24], [-4.3, 0.11, 35.84], [-2.32, 0.11, 34.41], [-2.26, 6.17, 33.03], [-4.24, 6.19, 31.65], [-4.36, 0.09, 30.17], [-2.4, 1.04, 28.79], [-2.32, 7.39, 50.86], [-2.31, 5.0, 50.87], [-10.25, 6.19, 49.93], [-0.33, 6.18, 48.54], [-0.33, 0.11, 47.15], [-10.25, 0.11, 45.72], [-10.26, 6.18, 44.32], [-8.27, 6.18, 42.89], [-8.27, 0.11, 41.49], [-10.26, 0.11, 40.06], [-10.26, 6.18, 38.66], [-0.33, 6.18, 37.24], [-0.33, 0.11, 35.84], [-10.26, 0.11, 34.41], [-10.28, 6.18, 32.97], [-0.37, 6.19, 31.46], [-0.5, 0.32, 30.28], [-10.66, 8.2, 28.67], [-10.26, 7.39, 50.86], [-10.25, 5.0, 50.87], [-6.28, 2.14, 49.93], [-8.27, 2.14, 48.54], [-8.27, 4.16, 47.15], [-6.28, 4.16, 45.72], [-6.29, 2.13, 44.32], [-4.3, 2.13, 42.89], [-4.3, 4.16, 41.49], [-6.29, 4.16, 40.06], [-6.29, 2.13, 38.66], [-8.27, 2.13, 37.24], [-8.27, 4.16, 35.84], [-6.29, 4.16, 34.41], [-6.38, 2.11, 33.04], [-8.25, 1.93, 31.45], [-8.06, 4.05, 30.22], [-6.17, 4.4, 28.63], [-6.29, 3.34, 50.86], [-6.28, 0.95, 50.87], [-2.31, 2.14, 49.93], [-4.3, 2.14, 48.54], [-4.3, 4.16, 47.15], [-2.31, 4.16, 45.72], [-2.32, 2.13, 44.32], [-0.33, 2.13, 42.89], [-0.33, 4.16, 41.49], [-2.32, 4.16, 40.06], [-2.32, 2.13, 38.66], [-4.3, 2.13, 37.24], [-4.3, 4.16, 35.84], [-2.32, 4.16, 34.41], [-2.33, 2.16, 32.98], [-4.42, 2.12, 31.65], [-4.32, 4.17, 30.28], [-2.4, 3.78, 28.82], [-2.32, 3.34, 50.86], [-2.31, 0.95, 50.87], [-10.25, 2.14, 49.93], [-0.33, 2.14, 48.54], [-0.33, 4.16, 47.15], [-10.25, 4.16, 45.72], [-10.26, 2.13, 44.32], [-8.27, 2.13, 42.89], [-8.27, 4.16, 41.49], [-10.26, 4.16, 40.06], [-10.26, 2.13, 38.66], [-0.33, 2.13, 37.24], [-0.33, 4.16, 35.84], [-10.26, 4.16, 34.41], [-10.21, 2.13, 32.97], [-0.3, 2.35, 31.58], [-0.16, 4.25, 29.86], [-9.76, 4.87, 28.72], [-10.26, 3.34, 50.86], [-10.25, 0.95, 50.87]], "largest_force_eV_per_A": 0.051}, "notes_on_the_results": {"warnings": ["Alone, the slab of MgB₇ has states deep in its gap, as a face that isn't fully reconstructed does. Its bare levels, the dipole and the work may therefore be far from a real surface's, and so may the line-up where the crystals hardly bond.", "The joined cell has next to no gap in r²SCAN, so the offsets depend on how the states there are filled.", "Alone, the slab of MgB₇ has rearranged, moving an atom of Mg by 1.7 Å. Its bare levels are that slab's, and the work is measured against it.", "Alone, the slab of Ge has rearranged, moving an atom of Ge by 1.2 Å. Its bare levels are that slab's, and the work is measured against it."]}, "run_times": ["structure search with the learned potential PET-MAD and D3 (364 atoms): 971 s on 16 vCPUs (Intel Xeon).", "r²SCAN+rVV10 potentials and edges of a bulk crystal in our DFT code, 2 runs (2 to 32 atoms): 3 to 11 s each on 16 vCPUs (AMD EPYC, Intel Xeon).", "HSE06 band edges of a bulk crystal in our DFT code, 2 runs (2 to 32 atoms): 4 to 22 s each on 16 vCPUs (AMD EPYC, Intel Xeon).", "r²SCAN+rVV10 relaxation of a slab in our DFT code, 3 runs (108 to 364 atoms): 136 to 3,316 s each on 16 vCPUs (AMD EPYC).", "r²SCAN+rVV10 single point of a slab in our DFT code (364 atoms): 350 s on 60 vCPUs (Intel Xeon).", "r²SCAN+rVV10 single point of a slab in our DFT code, 2 runs (108 to 256 atoms): 148 to 284 s each on 16 vCPUs (AMD EPYC, Intel Xeon)."]}